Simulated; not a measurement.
{"series": "Wet etching by water, with 3 further water molecules: Si–OH, with OH or CH₃ on the centre", "what_changes": "the number of CH₃ groups on the centre", "about": "These values are gathered from the members' own records, and the series may have further members that aren't given here. A pair of members is compared in the methods that have both. The methods disagree on it if two put it in opposite orders, each by more than any stated margin, and it's otherwise too close to tell if one is within that margin. Signs are counted likewise. A percentage is null where the mean size is within the margin. Agreement between methods doesn't show that they're right.", "quantities": [{"quantity": "the free-energy barrier at 25 °C, in kJ/mol, as the largest rise from the separate reactants, their complex or an intermediate", "methods_and_checks": ["Each cluster is a free molecule, whose name gives the bond that breaks after a dash, or as atoms 1 and 2 of its SMILES, and one step's rate isn't a film's etch rate. The functionals' values are def2-TZVPD single points by PySCF 2.15.1, in SMD water unless another continuum is named, on B3LYP-D4's structures, which a learned potential proposed, and with B3LYP-D4's vibrations. Any CCSD(T) is Psi4 1.11's DLPNO, with MP2's correction to the basis limit and ωB97M-V's solvation. The separate reactants are the cluster alone, and the etchant with its waters, each at 1 mol/L but for water, which is pure. Every method's barrier is along the path whose top is the lowest found by ωB97M-V, though it may start from a minimum beside that path, and every method's highest free energy is on that same path, which needn't be the lowest by the other methods. These calculations missed their check against measurements. ωB97M-V's barriers are 13 kJ/mol (17%) off on average for molecules in water, and order 49 of 53 clearly different pairs rightly, but its differences are about as far off as the measured ones are large. Against films' etch rates it's 27 kJ/mol (30%) off for Si, Ge and their compounds, and 44 (54%) too low for metals' oxides. It orders only 24 of 35 clear pairs of films rightly, and wrongly makes nitride faster than silica in dilute HF, and Ge slower than Si in H₂O₂."], "members": [{"member": "Si(OH)₃–OH", "note": "Associative.", "ωB97M-V": 93.1, "PBE0-D3(BJ)": 88.0, "r²SCAN-D4": 80.0, "LC-ωPBE-D3(BJ)": 92.5, "CCSD(T)": 101.2, "ωB97M-V in C-PCM": 98.7}, {"member": "Si(CH₃)(OH)₂–OH", "note": "Associative.", "ωB97M-V": 115.6, "PBE0-D3(BJ)": 110.4, "r²SCAN-D4": 102.0, "LC-ωPBE-D3(BJ)": 116.1, "CCSD(T)": 122.4, "ωB97M-V in C-PCM": 120.3}, {"member": "Si(CH₃)₂(OH)–OH", "note": "Associative.", "ωB97M-V": 136.8, "PBE0-D3(BJ)": 132.4, "r²SCAN-D4": 122.7, "LC-ωPBE-D3(BJ)": 137.9, "CCSD(T)": 146.9, "ωB97M-V in C-PCM": 141.1}, {"member": "Si(CH₃)₃–OH", "note": "Direct.", "ωB97M-V": 155.2, "PBE0-D3(BJ)": 153.4, "r²SCAN-D4": 144.3, "LC-ωPBE-D3(BJ)": 156.1, "CCSD(T)": 170.8, "ωB97M-V in C-PCM": 161.6}], "agreement": {"margin": 4.0, "all methods": {"on_each_member's_sign": {"agree": 4, "disagree": 0}, "on_each_pair's_order": {"agree": 6, "disagree": 0}}, "PBE0-D3(BJ) against ωB97M-V": {"on_each_member's_sign": {"agree": 4, "disagree": 0}, "on_each_pair's_order": {"agree": 6, "disagree": 0}, "mean_difference": -4.12, "mean_absolute_difference_as_percent_of_the_mean_size": 3.3, "mean_absolute_difference_in_changes_between_members_as_percent_of_their_mean_size": 5.3}, "r²SCAN-D4 against ωB97M-V": {"on_each_member's_sign": {"agree": 4, "disagree": 0}, "on_each_pair's_order": {"agree": 6, "disagree": 0}, "mean_difference": -12.9, "mean_absolute_difference_as_percent_of_the_mean_size": 10.3, "mean_absolute_difference_in_changes_between_members_as_percent_of_their_mean_size": 4.9}, "LC-ωPBE-D3(BJ) against ωB97M-V": {"on_each_member's_sign": {"agree": 4, "disagree": 0}, "on_each_pair's_order": {"agree": 6, "disagree": 0}, "mean_difference": 0.475, "mean_absolute_difference_as_percent_of_the_mean_size": 0.6, "mean_absolute_difference_in_changes_between_members_as_percent_of_their_mean_size": 2.7}, "CCSD(T) against ωB97M-V": {"on_each_member's_sign": {"agree": 4, "disagree": 0}, "on_each_pair's_order": {"agree": 6, "disagree": 0}, "mean_difference": 10.2, "mean_absolute_difference_as_percent_of_the_mean_size": 8.1, "mean_absolute_difference_in_changes_between_members_as_percent_of_their_mean_size": 13.7}, "ωB97M-V in C-PCM against ωB97M-V": {"on_each_member's_sign": {"agree": 4, "disagree": 0}, "on_each_pair's_order": {"agree": 6, "disagree": 0}, "mean_difference": 5.25, "mean_absolute_difference_as_percent_of_the_mean_size": 4.2, "mean_absolute_difference_in_changes_between_members_as_percent_of_their_mean_size": 3.5}}}, {"quantity": "the path's highest free energy above the separate reactants at 25 °C, in kJ/mol", "methods_and_checks": ["Each cluster is a free molecule, whose name gives the bond that breaks after a dash, or as atoms 1 and 2 of its SMILES, and one step's rate isn't a film's etch rate. The functionals' values are def2-TZVPD single points by PySCF 2.15.1, in SMD water unless another continuum is named, on B3LYP-D4's structures, which a learned potential proposed, and with B3LYP-D4's vibrations. Any CCSD(T) is Psi4 1.11's DLPNO, with MP2's correction to the basis limit and ωB97M-V's solvation. The separate reactants are the cluster alone, and the etchant with its waters, each at 1 mol/L but for water, which is pure. Every method's barrier is along the path whose top is the lowest found by ωB97M-V, though it may start from a minimum beside that path, and every method's highest free energy is on that same path, which needn't be the lowest by the other methods. These calculations missed their check against measurements. ωB97M-V's barriers are 13 kJ/mol (17%) off on average for molecules in water, and order 49 of 53 clearly different pairs rightly, but its differences are about as far off as the measured ones are large. Against films' etch rates it's 27 kJ/mol (30%) off for Si, Ge and their compounds, and 44 (54%) too low for metals' oxides. It orders only 24 of 35 clear pairs of films rightly, and wrongly makes nitride faster than silica in dilute HF, and Ge slower than Si in H₂O₂."], "members": [{"member": "Si(OH)₃–OH", "ωB97M-V": 93.1, "PBE0-D3(BJ)": 88.0, "r²SCAN-D4": 80.0, "LC-ωPBE-D3(BJ)": 92.5, "CCSD(T)": 101.2, "ωB97M-V in C-PCM": 98.7}, {"member": "Si(CH₃)(OH)₂–OH", "ωB97M-V": 115.6, "PBE0-D3(BJ)": 110.4, "r²SCAN-D4": 102.0, "LC-ωPBE-D3(BJ)": 116.1, "CCSD(T)": 122.4, "ωB97M-V in C-PCM": 120.3}, {"member": "Si(CH₃)₂(OH)–OH", "ωB97M-V": 136.8, "PBE0-D3(BJ)": 132.4, "r²SCAN-D4": 122.7, "LC-ωPBE-D3(BJ)": 137.9, "CCSD(T)": 146.9, "ωB97M-V in C-PCM": 141.1}, {"member": "Si(CH₃)₃–OH", "ωB97M-V": 155.2, "PBE0-D3(BJ)": 153.4, "r²SCAN-D4": 144.3, "LC-ωPBE-D3(BJ)": 156.1, "CCSD(T)": 170.8, "ωB97M-V in C-PCM": 161.6}], "agreement": {"margin": 4.0, "all methods": {"on_each_member's_sign": {"agree": 4, "disagree": 0}, "on_each_pair's_order": {"agree": 6, "disagree": 0}}, "PBE0-D3(BJ) against ωB97M-V": {"on_each_member's_sign": {"agree": 4, "disagree": 0}, "on_each_pair's_order": {"agree": 6, "disagree": 0}, "mean_difference": -4.12, "mean_absolute_difference_as_percent_of_the_mean_size": 3.3, "mean_absolute_difference_in_changes_between_members_as_percent_of_their_mean_size": 5.3}, "r²SCAN-D4 against ωB97M-V": {"on_each_member's_sign": {"agree": 4, "disagree": 0}, "on_each_pair's_order": {"agree": 6, "disagree": 0}, "mean_difference": -12.9, "mean_absolute_difference_as_percent_of_the_mean_size": 10.3, "mean_absolute_difference_in_changes_between_members_as_percent_of_their_mean_size": 4.9}, "LC-ωPBE-D3(BJ) against ωB97M-V": {"on_each_member's_sign": {"agree": 4, "disagree": 0}, "on_each_pair's_order": {"agree": 6, "disagree": 0}, "mean_difference": 0.475, "mean_absolute_difference_as_percent_of_the_mean_size": 0.6, "mean_absolute_difference_in_changes_between_members_as_percent_of_their_mean_size": 2.7}, "CCSD(T) against ωB97M-V": {"on_each_member's_sign": {"agree": 4, "disagree": 0}, "on_each_pair's_order": {"agree": 6, "disagree": 0}, "mean_difference": 10.2, "mean_absolute_difference_as_percent_of_the_mean_size": 8.1, "mean_absolute_difference_in_changes_between_members_as_percent_of_their_mean_size": 13.7}, "ωB97M-V in C-PCM against ωB97M-V": {"on_each_member's_sign": {"agree": 4, "disagree": 0}, "on_each_pair's_order": {"agree": 6, "disagree": 0}, "mean_difference": 5.25, "mean_absolute_difference_as_percent_of_the_mean_size": 4.2, "mean_absolute_difference_in_changes_between_members_as_percent_of_their_mean_size": 3.5}}}]}